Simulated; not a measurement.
{"formula": "SrIrF6", "space_group": "C2/m", "property": "effective masses", "method": {"name": "r²SCAN without spin–orbit coupling or phonons, as the bare bands' conductivity masses, averaged over each edge's carriers at 300 K", "program": "The DFT code and BoltzTraP2 26.3.1"}, "notes": ["A carrier's mass is the harmonic mean over directions.", "The distance to the next band is the least at one k-point, among the states within 0.1 eV of the edge.", "A density-of-states mass is that of one band with both spins which would hold as many carriers.", "Spin–orbit coupling on its heavy atoms can change the masses markedly.", "The moments are held in their order, which a real crystal may have lost at 300 K. Another order, even of nearly the same energy, can halve or double a heavy mass.", "Values are capped at 50 mₑ. A heavier mass is only rough, and the interpolation's noise can make it far too light.", "Coordinates of k are in the reciprocal axes of the conventional cell.", "The remaining notes are on the crystal's structure and ground state.", "With spin–orbit coupling a gap in r²SCAN is usually too narrow, so it needn't be nearer the real one than the gap without.", "The magnetic orders were compared without spin–orbit coupling, which is strong on Ir, and can change which is lowest.", "r²SCAN can choose the wrong magnetic order, or give one to a crystal that really has none."], "caution": "Some of these results are doubtful; see the notes after them.", "values": {"electron_mass_mₑ": 23, "electron_masses_by_direction_mₑ": {"at 16° from [101]": 15, "along b": 18, "at 2° from [10−1]": "over 50"}, "electron_density_of_states_mass_mₑ": 9.0, "effective_density_of_conduction_states_at_300_K_per_cm3": 6.7e+20, "conduction_bottom_at": "zone-boundary point k = (0, 1, 0)", "distance_to_the_next_conduction_band_of_its_spin_eV": 2.78, "distance_to_the_conduction_bottom_of_the_other_spin_eV": 2.47, "hole_mass_mₑ": 13, "hole_masses_by_direction_mₑ": {"along [10−1]": 8.9, "across that direction": 18}, "hole_density_of_states_mass_mₑ": 8.6, "effective_density_of_valence_states_at_300_K_per_cm3": 6.3e+20, "valence_top_at": "zone-boundary point k = (0, 1, 0)", "distance_to_the_next_valence_band_of_its_spin_eV": 0.01, "distance_to_the_valence_top_of_the_other_spin_eV": 0.25}, "structure": {"cell": {"a": 6.4, "b": 7.351, "c": 4.628, "beta": 101.79}, "sites": [["Sr", "2a", 0, 0, 0], ["Ir", "2d", 0, 0.5, 0.5], ["F", "4i", 0.204, 0, 0.5648], ["F", "8j", 0.1143, 0.321, 0.7926]], "relaxed_in": "r²SCAN", "starting_structure": "a guess, made by putting other elements into another crystal's structure, and relaxing or resizing it with learned potentials"}, "ground_state": {"method": "r²SCAN", "program": "dft", "energy_above_hull_meV_per_atom": 6, "magnetic_order": "ferromagnetic", "kind_of_order_is_decided_in_this_method": false}, "notes_on_the_results": {"notes": ["Electrons, whose edge lies at the zone-boundary point k = (0, 1, 0): 14.8 mₑ at 16° from [101], 18.0 along b and 100 at 2° from [10−1], with a harmonic mean of 22.5. Their density-of-states mass, that of one band with both spins which would hold as many carriers as all their valleys do, is 8.95 mₑ. At the edge's own wavevector, the next band of its spin lies 2.95 eV higher. Among the states within 0.1 eV of the edge, that vertical distance falls to about 2.78 eV. The other spin's edge lies about 2.47 eV higher.", "The gap of these bands, 0.56 eV, is well under HSE06's, 2.16, so their edges may be other states than the real ones, or have other shapes.", "The remaining notes are on the crystal's structure and ground state.", "The crystal's relaxation began in space group R-3m with 8 atoms in the primitive cell, and didn't keep that symmetry.", "The crystal lies 6 meV per atom above another structure of this formula, one built by analogy with a form of BaIrF₆, in space group P-1.", "The magnetic order is undecided, since the lowest states are too close to rank with confidence.", "Without a U, the gap in r²SCAN of a compound with moments on an open d shell can be several times too narrow."], "on_the_method": {"known_error": "We have no test on magnets or on bands as narrow as its electrons' and holes', whose masses depend strongly on the functional, and whose real carriers often hop as small polarons."}}, "run_times": {"this_property": ["r²SCAN single point with band energies, 4 runs (8 atoms, 392 k-points, spin-polarised): from 13 s (bands at 151 k-points) to 17 s (bands at 320 k-points) on 16 vCPUs (AMD EPYC), summing to 60 s.", "BoltzTraP2, band interpolation and Boltzmann transport (8 atoms, 5 bands, 275 irreducible k-points): 5 s on 4 vCPUs (AMD EPYC).", "Together these used 16 vCPU-minutes."]}}